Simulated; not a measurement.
{"property": "local vibrational modes of a defect", "host": "zinc-blende GaAs", "formula": "GaAs", "defect": "P on a site of Ga", "symbol": "P_Ga", "charge": "+2", "space_group_of_the_host": "F-43m", "series": ["Local modes of an atom on a site of Ga in zinc-blende GaAs", "Local modes of P_Ga in zinc-blende GaAs, by charge", "Local modes of P_Ga(+2) across hosts"], "method": "Every value is calculated by DFT, and not measured, in the plane-wave PAW program VASP 6.6.1, and is in the meta-GGA r²SCAN unless it's under another method's name. The cell has 64 sites, on the lattice of r²SCAN in our DFT code, with a shifted 2×2×2 k-mesh, a cutoff of 500 eV and the PAW files As_GW, Ga_d_GW and P_GW. Its charge has a uniform background, and its forces no correction for that. Each run began with a rough one in PBEsol, from neutral atoms, whose mismatch in charge can set off a BRMIX warning there. The form and spin that it starts from were the lowest at this charge in HSE06, in a search of many sites, shapes and spins in our DFT code, in which this charge is stable for some Fermi levels. That leaves out states whose carrier spreads into the host's bands. Such a search misses a lower form in about 4% of cases. r²SCAN relaxed that start, and moved the light atom (P#1) by ±0.02 Å along three axes. The other force constants began as the perfect supercell's in r²SCAN, with guessed springs for new bonds. Those that a local mode needs were then calculated, by further moves along it, until at least 95% of it lay along calculated moves. That analysis is by our own code. To compare methods, r²SCAN, the screened hybrid HSE06 and the GGAs PBEsol and RPBE were each set to relax the defect in a cell of 64 sites with one k-point, and to move it there along the highest of those modes, up to three (only the highest of a degenerate set), allowing for a small change in their shape. All keep that one lattice. Each method's own would change its values. There is no dispersion term, spin–orbit coupling, temperature or zero-point expansion of the lattice.", "lab_check": "For modes of heavier atoms, r²SCAN passed a check against 45 measured lines in semiconductors, with none in an oxide. It found no mode for one. Its harmonic values of the rest were 2.0% off on average and 9% at worst, and its changes between defects in one host were 8% off, with the right sign in 269 of the 270 that were over 3%. HSE06 was about 2% off, and PBEsol and RPBE 3 to 4% too low. Over both H and heavier atoms, 45 isotope shifts were 4.6% off. Most of the measured lines were read in abstracts, reviews and tables, and no mode in a gap of the host's bands was among them.", "known_error": "No larger cell was tried in this host. In silicon, a cell of this size with this k-mesh mostly gave wavenumbers up to 3% lower than one of 216 sites, and another structure for H beside Pt or Ag. Harder PAW files at 950 eV changed 115 defects' modes by 0.5% on average and 7% at most. Moving every atom changed three defects' by at most 0.2%. A mode near a band's edge can count as local in one cell and not in another, and one can be missed if it's weakly localised, above all in a gap, or if it lies mostly on a displaced neighbour. Under 1,000 cm⁻¹ HSE06's values, which come from its forces, are now and then rough. ", "definitions": "A local mode here lies outside the perfect crystal's phonon bands (over 1% above their top, or in a gap and 2.5% clear of them), and has at least 30% of its kinetic energy on the light atoms and their neighbours. The defect's other atoms may have modes of their own, which are given apart, and only where they were calculated and lie over 2% above the bands. The point group is that of the atoms within about 3 Å of the defect, to 0.05 Å. Modes that it makes degenerate are given as one, at their mean, since the cell's shape and its k-points can split them, and can lower the point group too. Wavenumbers are harmonic unless they're called anharmonic, and are for each element's commonest isotope. Whether a mode shows in infrared absorption or Raman scattering isn't calculated. A light atom's force constants and own wavenumbers are with every other atom held, along its three principal axes, and aren't lines of a spectrum. Its quartiles are those of the wavenumbers among which its kinetic energy along that axis is shared once all atoms move. Inside the host's bands these are rough, since they rest mostly on the perfect crystal's force constants, and are no sharp lines. A small v is a vacancy.", "structure_in_r²SCAN": {"shape": "One P lies on a 4-fold site of Ga, with 4 As at 2.39 Å.", "point_group": "Td", "atoms_Å": {"P#1": "0.000 0.000 0.000", "As#2": "-1.380 1.379 -1.380", "As#3": "1.379 -1.380 -1.380", "As#4": "1.380 1.380 1.380", "As#5": "-1.380 -1.379 1.380"}, "largest_force_left_eV/Å": 0.002}, "electrons_in_r²SCAN": {"net_spin_μB": 0, "least_gap_within_one_spin_at_the_k_point_eV": 1.07, "energies_of_other_net_spins_above_it_unrelaxed_with_64_sites_and_one_k_point_eV": {"2 μB": 1.04}}, "top_of_the_host's_phonon_bands_in_r²SCAN": "285 cm⁻¹, from the force constants of a perfect cell of 216 sites. Those lack the long-range field of the longest longitudinal optical waves, which may lie higher, or in a gap. Without that field a gap among the optical bands can also close, and a mode in it then isn't listed.", "local_modes": [{"r²SCAN_wavenumber_cm⁻¹": 337, "degeneracy": 3, "split_in_this_cell_into_cm⁻¹": [337, 337, 337], "lies": "18% above the host's phonon bands", "shares_of_its_kinetic_energy": {"P#1": 0.8, "As#2": 0.04, "As#3": 0.04, "As#4": 0.04, "As#5": 0.04}, "by_method_with_64_sites_and_one_k_point_cm⁻¹": {"r²SCAN": 340, "HSE06": 345, "PBEsol": 331, "RPBE": 342}, "methods'_range_as_%_of_their_mean": 4.3}], "light_atoms_in_r²SCAN": [{"atom": "P#1", "neighbours_Å": {"As#2": 2.389, "As#4": 2.39, "As#3": 2.39, "As#5": 2.39}, "principal_axes": [{"axis": "-0.82 0.25 -0.52", "force_constant_eV/Å²": 11.0, "own_wavenumber_cm⁻¹": 310, "quartiles_cm⁻¹": [340, 340, 340]}, {"axis": "-0.21 0.72 0.67", "force_constant_eV/Å²": 11.0, "own_wavenumber_cm⁻¹": 310, "quartiles_cm⁻¹": [340, 340, 340]}, {"axis": "0.54 0.65 -0.53", "force_constant_eV/Å²": 10.9, "own_wavenumber_cm⁻¹": 310, "quartiles_cm⁻¹": [340, 340, 340]}]}], "bonds_by_method_with_64_sites_and_one_k_point_Å": {"mean from P#1 to As#2, As#4, As#3 and As#5": {"r²SCAN": 2.389, "HSE06": 2.381, "PBEsol": 2.393, "RPBE": 2.388}}, "host_crystal": {"primitive_cell_Å": ["2.8340 -2.8341 0.0000", "-2.8340 0.0000 -2.8340", "2.8340 2.8341 0.0000"], "supercell_matrices": {"64 sites": [[2, 4, 2], [2, 0, 2], [2, 0, -2]]}}, "run_times": ["r²SCAN relaxation, force constants and local modes, in VASP, in the small cell, on a 2×2×2 k-mesh (64 atoms): 2,180 s on 32 vCPUs (AMD EPYC).", "r²SCAN relaxation and displacements, in VASP, in the small cell (64 atoms): 606 s on 16 vCPUs (AMD EPYC).", "HSE06 relaxation and displacements, in VASP, in the small cell (64 atoms): 1,297 s on 32 vCPUs (AMD EPYC).", "PBEsol relaxation and displacements, in VASP, in the small cell (64 atoms): 204 s on 16 vCPUs (AMD EPYC).", "RPBE relaxation and displacements, in VASP, in the small cell (64 atoms): 254 s on 16 vCPUs (AMD EPYC).", "r²SCAN single point at another spin, in VASP, in the small cell (64 atoms): 147 s on 32 vCPUs (Intel Xeon)."]}